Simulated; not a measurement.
{"formula": "EuSbBS4", "space_group": "Pnma", "property": "orbital make-up of the electronic states", "method": {"name": "r²SCAN, with Löwdin's projections of the states", "program": "our DFT code", "known_error": "In our tests on 61 crystals, our DFT code and VASP agreed within 0.05 eV on a centre and 1 point on a share nine times in ten, but another choice of orbitals often changes a share by 10 to 60% of itself, and typically moves a centre by 0.1 eV, or by 0.3 for an early metal's d and 0.7 for a metal's p."}, "notes": ["Our DFT code projects the states on free atoms' orbitals, made orthogonal by Löwdin's method, and our own script averages over energy, so counts and shares are approximate.", "A shell's centre is the mean energy of the middle 80% of its filled states, over all its element's atoms, and its marks are the means around their 10% and 90% points. Its count includes its share of the bonds, so a formally empty shell has one too.", "Energies are from the valence-band top, and states are counted down to −12 eV, or −17 for Eu 5d, Sb 5s, Sb 5p, B 2p and S 3p. A shell may have gaps between its marks, so its centre is a mean and needn't be a level. Weight in a distant band can pull a mark far out, and the centre too.", "The shares of the highest filled and the lowest empty state are means over any states that are degenerate with them. Those within 0.3 eV can differ, since a flatter band nearby can outweigh that state.", "The rest of the states lies in shells that aren't named, such as most elements' outer s, or in no orbital, as between the atoms. Most metals' empty p shells aren't projected on, so their neighbours' counts and shares take in part of that weight.", "The d shell of Eu is wide enough to take in part of the neighbours' states, so its weight in the filled states can be too high.", "These states are calculated without spin–orbit coupling, which would split Eu 4f and Sb 5p, and could mix or swap the make-up of the band edges.", "The remaining notes are on the crystal's structure and ground state.", "r²SCAN can make the volume of a compound of divalent Eu 5% too small.", "r²SCAN puts europium's filled 4f states too high, so the real gap may be much wider than r²SCAN's.", "The ground state's two gaps alone don't show whether spin–orbit coupling has inverted the bands.", "With spin–orbit coupling a gap in r²SCAN is usually too narrow, unless the bands are inverted, so it needn't be nearer the real one than the gap without.", "r²SCAN can choose the wrong magnetic order, or give one to a crystal that really has none."], "structure": {"cell": {"a": 9.33, "b": 6.182, "c": 11.283}, "sites": [["Eu", "4c", 0.0056, 0.25, 0.166], ["Sb", "4c", 0.1922, 0.25, 0.5494], ["B", "4c", 0.3084, 0.25, 0.9517], ["S", "4c", 0.3157, 0.25, 0.1105], ["S", "4c", 0.444, 0.25, 0.5915], ["S", "8d", 0.1989, 0.0015, 0.3697]], "relaxed_in": "r²SCAN", "starting_structure": "a guess, made by putting other elements into another crystal's structure, and relaxing or resizing it with learned potentials"}, "values": {"filled_shells": {"Eu 5d": {"electrons_per_atom": 1.2, "centre_eV": null, "lower_mark_eV": null, "upper_mark_eV": -2.7}, "Eu 4f": {"electrons_per_atom": 6.9, "centre_eV": -0.08, "lower_mark_eV": -0.1, "upper_mark_eV": 0.0}, "Sb 5s": {"electrons_per_atom": 1.8, "centre_eV": -9.67, "lower_mark_eV": -14.9, "upper_mark_eV": -3.4}, "Sb 5p": {"electrons_per_atom": 2.4, "centre_eV": null, "lower_mark_eV": null, "upper_mark_eV": -2.9}, "B 2p": {"electrons_per_atom": 2.3, "centre_eV": null, "lower_mark_eV": null, "upper_mark_eV": -4.2}, "S 3p": {"electrons_per_atom": 4.5, "centre_eV": -4.29, "lower_mark_eV": -7.7, "upper_mark_eV": -2.5}}, "shares_within_0.3_eV_of_the_valence_band_top_percent": {"Eu 4f": 98, "S 3p": 1}, "shares_within_0.3_eV_of_the_conduction_band_bottom_percent": {"Sb 5p": 48, "S 3p": 23, "B 2p": 8, "Eu 5d": 6, "Eu 4f": 3, "the rest": 13}, "shares_of_the_highest_filled_state_percent": {"Eu 4f": 97, "S 3p": 2}, "shares_of_the_lowest_empty_state_percent": {"B 2p": 37, "S 3p": 17, "Sb 5p": 11, "Eu 4f": 7, "Eu 5d": 3, "the rest": 25}, "other_spins_edge_below_the_valence_band_top_eV": 2.1, "other_spins_edge_above_the_conduction_band_bottom_eV": 0.14, "top_and_bottom_have_opposite_spins": false}, "ground_state": {"method": "r²SCAN", "program": "our DFT code", "energy_above_hull_meV_per_atom": 4, "magnetic_order": "ferromagnetic"}, "notes_on_the_results": {"notes": ["Part of Eu 5d lies far down, among the s bands, which pull its lower mark down to −14.7 eV, and can pull its centre too, which comes out at −6.13 eV, so neither is given as a value.", "Part of Sb 5p lies far down, among the s bands, which pull its lower mark down to −12.5 eV, and can pull its centre too, which comes out at −5.36 eV, so neither is given as a value.", "Part of B 2p lies far down, among the s bands, which pull its lower mark down to −14.9 eV, and can pull its centre too, which comes out at −8.49 eV, so neither is given as a value."]}, "run_times": {"this_property": ["Our DFT code, r²SCAN single point with density of states (28 atoms, 60 k-points, 270-point k-mesh for the density of states, spin-polarised): 2.5 min on 16 vCPUs (AMD EPYC)."]}}